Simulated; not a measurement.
{"formula": "BaGeB2Se6", "space_group": "P1", "property": "phonon spectrum", "method": {"name": "harmonic phonons by finite displacements in r²SCAN", "program": "The DFT code for the forces and phonopy 4.13 for the dynamical matrices, with our own scripts for the force constants, their interpolation and the sums", "known_error": "In our tests of r²SCAN on insulators without moments, the highest optical frequency at Γ, without any longitudinal shift, was typically 1.3% from the measured one (91 crystals) and the entropy at 298 K 1.2% (62), with nine in ten within about 6 and 4%, but one soft polar mode was 30% too low. Those tests had phonopy's usual interpolation, and not this one, which hasn't been tested against measurement. It's least sure for the softest sound waves, which it can make too stiff or too soft, and so for the displacements, above all in layers, chains or molecules."}, "notes": ["The force constants are from frozen waves at 8 distinct wavevectors, on a superlattice that is at least 12 Å across.", "The LO–TO splitting is from Born charges and ε∞ found by perturbation theory with r²SCAN.", "The optical frequencies at Γ are without the shift of the longitudinal modes.", "The sums over the modes are given whether or not the crystal survives to each temperature, and leave out anharmonicity and thermal expansion.", "An instability between the calculated wavevectors could be missed, as could a weak one to a uniform strain.", "The Debye temperature is that of a Debye spectrum with the same mean frequency, and can lie far from the usual one, which rests on the sound waves.", "Wavevectors q are in the reciprocal axes of the conventional cell.", "The remaining notes are on the crystal's structure and ground state.", "The gap in r²SCAN is typically 20 to 30% too narrow, by our tests."], "structure": {"cell": {"a": 6.151, "b": 6.289, "c": 6.422, "alpha": 102.78, "beta": 98.16, "gamma": 100.88}, "sites": [["Ba", "1a", 0, 0, 0], ["Ge", "1a", 0.4555, 0.2016, 0.5928], ["B", "1a", 0.185, 0.6051, 0.4301], ["B", "1a", 0.6118, 0.4665, 0.1904], ["Se", "1a", 0.1144, 0.3165, 0.5376], ["Se", "1a", 0.3106, 0.565, 0.1492], ["Se", "1a", 0.3901, 0.8558, 0.6922], ["Se", "1a", 0.5648, 0.1526, 0.2479], ["Se", "1a", 0.7351, 0.4302, 0.8992], ["Se", "1a", 0.8817, 0.7108, 0.3939]], "relaxed_in": "r²SCAN", "starting_structure": "a guess, made by putting other elements into another crystal's structure, and relaxing or resizing it with learned potentials"}, "values": {"has_imaginary_modes": false, "highest_frequency_cm-1": 637, "optical_frequencies_at_gamma_cm-1": [56, 65, 69, 90, 97, 105, 108, 111, 120, 139, 150, 157, 164, 180, 187, 217, 226, 234, 265, 277, 292, 513, 521, 543, 566, 594, 622], "highest_longitudinal_frequency_at_gamma_cm-1": 627, "frequencies_at_zone_boundary_cm-1": {"q = (0, 1/2, 0)": [31, 45, 54, 62, 73, 82, 83, 88, 107, 111, 116, 120, 127, 144, 154, 164, 178, 189, 217, 222, 235, 270, 279, 295, 510, 532, 548, 577, 600, 626], "q = (0, 0, 1/2)": [35, 51, 53, 62, 67, 76, 81, 88, 104, 108, 118, 124, 136, 140, 147, 168, 176, 197, 213, 225, 235, 270, 281, 295, 519, 525, 543, 571, 601, 629], "q = (1/2, 0, 1/2)": [38, 49, 60, 66, 76, 79, 85, 95, 102, 110, 123, 129, 131, 145, 152, 157, 170, 193, 210, 226, 227, 268, 283, 292, 498, 525, 568, 579, 592, 637], "q = (1/2, 0, 0)": [43, 46, 52, 65, 75, 78, 85, 90, 107, 109, 116, 128, 136, 149, 153, 154, 172, 193, 213, 227, 231, 266, 279, 292, 503, 523, 567, 578, 589, 635], "q = (0, 1/2, 1/2)": [45, 55, 62, 70, 72, 78, 82, 97, 99, 110, 119, 124, 125, 142, 145, 167, 176, 191, 210, 223, 235, 270, 279, 298, 518, 530, 547, 572, 607, 625], "q = (1/2, 1/2, 0)": [46, 54, 60, 70, 78, 84, 86, 97, 104, 104, 119, 128, 129, 143, 152, 162, 174, 184, 212, 226, 229, 268, 278, 295, 494, 540, 564, 577, 593, 636], "q = (1/2, 1/2, 1/2)": [53, 57, 63, 74, 79, 86, 89, 98, 104, 112, 116, 126, 131, 142, 145, 156, 168, 189, 208, 222, 233, 269, 280, 294, 499, 540, 567, 573, 596, 634]}, "dispersion_cm-1": {"(ζ, 0, 0)": {"ζ = 0": [0, 0, 0, 56, 67, 77, 91, 97, 105, 110, 112, 120, 143, 150, 157, 164, 181, 187, 217, 226, 234, 266, 278, 294, 513, 530, 545, 571, 595, 622], "ζ = 1/4*": [26, 33, 51, 59, 66, 77, 90, 94, 105, 110, 113, 123, 136, 148, 151, 164, 181, 189, 215, 227, 232, 266, 278, 293, 507, 525, 559, 573, 593, 629], "ζ = 1/2": [43, 46, 52, 65, 75, 78, 85, 90, 107, 109, 116, 128, 136, 149, 153, 154, 172, 193, 213, 227, 231, 266, 279, 292, 503, 523, 567, 578, 589, 635]}, "(0, ζ, 0)": {"ζ = 0": [0, 0, 0, 58, 69, 73, 90, 99, 107, 108, 111, 121, 140, 153, 157, 165, 180, 187, 217, 226, 234, 270, 279, 294, 513, 529, 546, 566, 601, 622], "ζ = 1/4*": [22, 30, 50, 63, 68, 73, 86, 98, 101, 107, 114, 123, 135, 146, 156, 167, 179, 189, 218, 223, 235, 270, 279, 294, 511, 531, 547, 571, 600, 624], "ζ = 1/2": [31, 45, 54, 62, 73, 82, 83, 88, 107, 111, 116, 120, 127, 144, 154, 164, 178, 189, 217, 222, 235, 270, 279, 295, 510, 532, 548, 577, 600, 626]}, "(0, 0, ζ)": {"ζ = 0": [0, 0, 0, 56, 69, 76, 93, 97, 106, 108, 112, 121, 143, 150, 157, 165, 180, 187, 217, 226, 234, 268, 279, 294, 515, 524, 543, 572, 594, 626], "ζ = 1/4*": [24, 33, 47, 57, 67, 76, 88, 92, 102, 108, 117, 126, 132, 146, 154, 167, 178, 194, 214, 226, 235, 269, 280, 294, 517, 524, 543, 572, 597, 627], "ζ = 1/2": [35, 51, 53, 62, 67, 76, 81, 88, 104, 108, 118, 124, 136, 140, 147, 168, 176, 197, 213, 225, 235, 270, 281, 295, 519, 525, 543, 571, 601, 629]}}, "density_of_states": {"bin_width_cm-1": 40, "percent_of_modes": [2, 17, 18, 14, 9, 10, 6, 4, 0, 0, 0, 0, 3, 5, 7, 4]}, "mean_frequency_cm-1": 229, "mean_frequency_by_element_cm-1": {"Ba": 65, "Ge": 205, "B": 539, "Se": 156}, "debye_temperature_of_the_mean_frequency_K": 439, "widest_gap_cm-1": 196, "branch_groups": [{"branches": 18, "range_cm-1": [0, 197], "kinetic_energy_percent": {"Se": 74, "Ba": 17}}, {"branches": 3, "range_cm-1": [208, 235], "kinetic_energy_percent": {"Se": 98}}, {"branches": 2, "range_cm-1": [265, 283], "kinetic_energy_percent": {"Ge": 54, "Se": 45}}, {"branches": 1, "range_cm-1": [292, 298], "kinetic_energy_percent": {"Ge": 57, "Se": 43}}, {"branches": 4, "range_cm-1": [494, 580], "kinetic_energy_percent": {"B": 94}}, {"branches": 1, "range_cm-1": [589, 607], "kinetic_energy_percent": {"B": 94}}, {"branches": 1, "range_cm-1": [622, 637], "kinetic_energy_percent": {"B": 94}}], "zero_point_energy_meV_per_atom": 42.5, "vibrational_free_energy_meV_per_atom": {"50 K": 42, "100 K": 37, "200 K": 19, "298 K": -10, "600 K": -137, "1000 K": -364}, "vibrational_entropy_J_per_K_mol_atoms": {"50 K": 4.4, "100 K": 12.0, "200 K": 23.7, "298 K": 31.9, "600 K": 48.0, "1000 K": 60.5}, "isochoric_heat_capacity_J_per_K_mol_atoms": {"50 K": 7.7, "100 K": 14.1, "200 K": 19.4, "298 K": 21.8, "600 K": 24.0, "1000 K": 24.6}, "isochoric_specific_heat_at_298_K_J_per_g_K": 0.309, "mean_on_site_force_constant_N_per_m": {"Ba": 39, "Ge": 219, "B": 193, "Se": 149}, "rms_displacement_along_one_axis_at_298_K_Å": {"Ba": 0.131, "Ge": 0.092, "B": 0.096, "Se": 0.097}, "rms_displacement_along_one_axis_at_0_K_Å": {"Ba": 0.046, "Ge": 0.041, "B": 0.06, "Se": 0.043}, "rms_displacement_by_axis_at_298_K_Å": {"Ba": {"a": 0.123, "b": 0.137, "c": 0.134}, "Ge": {"a": 0.096, "b": 0.094, "c": 0.087}, "B": {"a": 0.093, "b": 0.099, "c": 0.098}, "Se": {"a": 0.095, "b": 0.099, "c": 0.097}}}, "ground_state": {"method": "r²SCAN", "program": "dft", "energy_above_hull_meV_per_atom": 0, "magnetic_order": "none"}, "notes_on_the_results": {"notes": ["For the interpolation, each force constant, apart from the dipoles' part, which is summed by Ewald's method, is shared among its pair's periodic images, with weights that fall as the seventh power of their distance, and the shares are then adjusted to meet Born and Huang's conditions of rotational invariance and zero stress. That leaves the modes at the superlattice's own wavevectors as they were calculated.", "The zone's boundary is listed only where a wave doubles the cell. The softest mode there has 55% of its kinetic energy on Se and 36% on Ba. Ba moves furthest.", "The dispersion's lines are in the reciprocal axes of the conventional cell, and run from Γ up to the wave that doubles the primitive cell. A point with * is interpolated, which is least sure for the lowest branches, and can make a real mode imaginary, or an imaginary one real. At ζ = 0 the longitudinal modes have their shift for that direction."]}, "run_times": {"this_property": ["r²SCAN single point, 63 runs (10 atoms, 128 k-points): 41 to 89 s each on 4 vCPUs (Intel Xeon), summing to 67 min.", "r²SCAN single point, 217 runs (20 atoms): from 9 s (64 k-points) to 53 s (4×4×4 k-mesh) on 16 vCPUs, summing to 1.7 h.", "r²SCAN DFPT permittivity and Born charges with their ground state (10 atoms, 80 k-points, further k-points of its own for the field's response): 18 s on 16 vCPUs (AMD EPYC).", "phonopy, phonon spectrum and thermal properties from given force constants (10 atoms): 3 s on 4 vCPUs (AMD EPYC).", "phonopy, phonon spectrum and thermal properties from given force constants (10 atoms): 24 s on 1 vCPU (Intel Xeon).", "phonopy, phonon density of states from given force constants (10 atoms): 8 s on 1 vCPU (Intel Xeon).", "phonopy, phonon dispersion from given force constants (10 atoms): 1 s on 1 vCPU (Intel Xeon).", "Together these used 32 vCPU-hours."]}}